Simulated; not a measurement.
{"series": "Thermal ALD on CsCl-type RuSi(110) from Ru(dmbd)(CO)3", "what_changes": "the co-reactant", "about": "These values are gathered from the members' own records, and the series may have further members that aren't given here. A pair of members is compared in the methods that have both. The methods disagree on it if two put it in opposite orders, each by more than any stated margin, and it's otherwise too close to tell if one is within that margin. Signs are counted likewise. A percentage is null where the mean size is within the margin. Agreement between methods doesn't show that they're right.", "quantities": [{"quantity": "the lowest temperature at which the film grows, limited or not, in K", "methods_and_checks": ["Our own mean-field simulations of thermal ALD on one face of the film, every 25 °C from 50 to 650 °C, with rate constants from plane-wave DFT: rev-vdW-DF2's structures and vibrations, and each functional's single points. Doses are 10 Pa of the precursor for 2 s and 100 Pa of each co-reactant for 10 s. optB88-vdW is close kin to rev-vdW-DF2, and RPBE has no dispersion, which can give a molecule a false barrier to landing. The model has only the film's own surface and buries free carbon only where a quantity says so, so it can miss the decomposition that ends a real window. It assumes that by-products never return, so that an uphill cycle can run, that a dose of Si or B limits itself, and that just one layer of a compound film can react in a cycle, and mixes freely. It also assumes that H and a co-reactant's own species don't crowd the precursor's, though in DFT's layers they do. Many windows rest on that, so a note gives rev-vdW-DF2's value with shared crowding where it differs. Each cycle has its own list of steps, whose choice can change a carbon-bearing precursor's growth hundreds of times, and decide whether there is any. A full layer can jam, since a step's products need their whole size in it, which can give a false lack of growth. Growth can be very sensitive to those sizes: making one residue 7% smaller cut one cycle's a hundredfold, and giving fragments that differ only in H their own sizes, in place of one, moved some onsets by over 200 K, in several functionals alike. Growth counts as the film's where it's near its composition, the precursor doesn't go on depositing with its residues, and no one foreign solid stays favoured, with over one atom a nm² of its foreign elements on the face, through all the doses (in unlimited growth, the precursor's) of the last cycle, or of most of the last ones where they swing. One usually is after some dose, so a real film may be impure. Growth doesn't count as self-limited where a longer dose of the precursor, or of a co-reactant with Al or Zn, was found to raise the deposit steeply, to several layers. All four functionals put every checked deposition from a halide, a carbonyl or RuO4 too far uphill, by about half of its enthalpy's mean size, so a lack of growth, or etching, may be false even where they agree. This model missed our pass mark against published processes (70% of each outcome right, and temperatures within 50 K, better than guessing their median and 75% in order). So did an earlier version, whose cases guided its changes. It ran at its own doses, on flat faces, and is fitted to no case, but wasn't built blind to any. Growth counted, self-limited or not, at any temperature that the paper tried, unless one foreign solid stayed favoured. The figures are rev-vdW-DF2's. Its new cases are too few for a pass. Of 6 processes that grew the metal, it grew it in 3, but all of those are just old cases with one more dose. In 6 that grew an oxide or a nitride, it grew no metal, but nothing else either. For 7 precursors, its temperatures of decomposition were a mean 219 K from the published ones (42% of the absolute temperature; +162 K with its sign), or 120 K (23%; +40 K) if their carbon can become graphite, against 85 K for guessing their median. Many of the published ones are only upper bounds, and one is disputed. On the old cases, which are no test of the changes, it grew the metal in 19 of the 24 that did (RPBE in 4, and rev-vdW-DF2 in 2 if every adsorbate crowds every other), and wrongly in 3 of the 11 that didn't. It was off by 78 K (16%; +58 K) in 18 lowest reported temperatures of growth, against 47 K for guessing, and by 267 K (50%; +255 K) in 8 of decomposition, or 126 K (24%; +37 K) with graphite, against 86 K. Temperatures outside 50 to 650 °C count as those ends, and without graphite 9 of the 15 precursors didn't decompose below 650 °C. Most of the processes that grew the metal burn the ligands of Ru, Rh or Ir, and none confirms the model's growth from a chloride, or of a silicide or an aluminide. The model also missed our pass mark on published processes for Co, Cu, Ni, Pt, W and four nitrides, with no silicide or aluminide among them. They were listed beforehand, but the model was then changed after runs on closely related cycles, and a few weren't calculated. In rev-vdW-DF2 it grew the metal in 13 of 15 that did (7 if every adsorbate crowds every other, and 4 in RPBE), though two of those were only a Cu precursor's own decomposition. The count stayed at 13 until more of nitrogen's steps were added, which made it 14, but that came after these results had been seen, so the gain is no test. It grew the metal in just 2 of 12 more that had been set aside as poorer tests. It grew a conducting nitride in 2 of 10 that did, and only from 450 °C. Of 28 that gave an oxide, another nitride or nothing, it wrongly grew the conductor in 11 (4 with that crowding), and nothing in 14. With O₂ or O₃ as the only co-reactant, all 12 processes of Co, Cu, Ni and W really gave oxides, but it gave the metal in 7. It was off by a mean 122 K (23% of the absolute temperature; +89 K with its sign) in 11 lowest reported temperatures of growth, most of all on the nitrides, against 79 K for guessing their median. In 11 temperatures of decomposition, many only bounds and none on Cu or Ni, it was off by 264 K (51%; +264 K), or 135 K (26%; +84 K) with graphite, against 66 K. Those figures count as 650 °C the 2 that didn't grow below that, and the 7 that didn't decompose (1 with graphite)."], "members": [{"member": "Si2H6", "note": "None up to 923 K in rev-vdW-DF2, r²SCAN+rVV10, optB88-vdW and RPBE. Any metal from the precursor by itself grows at this compound face's rates, though it would soon cover the face, so such growth may be false. The precursor's carbon has no sink in the model's main runs, so any that stays shuts the face, and limits the growth by assumption. A lack of deposition by the precursor alone, or a window's upper end, is therefore no sign that it's stable. In the other limit, if its carbon can also become graphite with no barrier, which may be too easy, the precursor alone first goes on depositing at 375 °C in rev-vdW-DF2. Only bare C atoms and chains become graphite, so any other fragments can jam the face, and delay that by over 100 K."}, {"member": "Si3H8", "note": "None up to 923 K in rev-vdW-DF2, r²SCAN+rVV10, optB88-vdW and RPBE. Any metal from the precursor by itself grows at this compound face's rates, though it would soon cover the face, so such growth may be false. The precursor's carbon has no sink in the model's main runs, so any that stays shuts the face, and limits the growth by assumption. A lack of deposition by the precursor alone, or a window's upper end, is therefore no sign that it's stable. In the other limit, if its carbon can also become graphite with no barrier, which may be too easy, the precursor alone first goes on depositing at 375 °C in rev-vdW-DF2. Only bare C atoms and chains become graphite, so any other fragments can jam the face, and delay that by over 100 K."}, {"member": "SiCl4 and then H2", "note": "None up to 923 K in RPBE. With shared crowding, none. The cycles already deposit from 648 K in rev-vdW-DF2 (solid C) and 598 K in optB88-vdW (solid C), and only the favouring of that solid keeps this from counting. How much of it would form wasn't calculated. At 425 °C in rev-vdW-DF2; 400 °C in r²SCAN+rVV10; 350 °C in optB88-vdW the deposit's ratio of Si to Ru is over an eighth off 1, so some or all of it is another silicide or the metal, though it counts as RuSi. Any metal from the precursor by itself grows at this compound face's rates, though it would soon cover the face, so such growth may be false. The precursor's carbon has no sink in the model's main runs, so any that stays shuts the face, and limits the growth by assumption. A lack of deposition by the precursor alone, or a window's upper end, is therefore no sign that it's stable. In the other limit, if its carbon can also become graphite with no barrier, which may be too easy, the precursor alone first goes on depositing at 375 °C in rev-vdW-DF2. Only bare C atoms and chains become graphite, so any other fragments can jam the face, and delay that by over 100 K. ", "rev-vdW-DF2": 698.0, "r²SCAN+rVV10": 673.0, "optB88-vdW": 623.0}, {"member": "SiH2Cl2", "note": "None up to 923 K in rev-vdW-DF2, r²SCAN+rVV10, optB88-vdW and RPBE. Any metal from the precursor by itself grows at this compound face's rates, though it would soon cover the face, so such growth may be false. The precursor's carbon has no sink in the model's main runs, so any that stays shuts the face, and limits the growth by assumption. A lack of deposition by the precursor alone, or a window's upper end, is therefore no sign that it's stable. In the other limit, if its carbon can also become graphite with no barrier, which may be too easy, the precursor alone first goes on depositing at 375 °C in rev-vdW-DF2. Only bare C atoms and chains become graphite, so any other fragments can jam the face, and delay that by over 100 K. "}, {"member": "SiH2I2", "note": "None up to 923 K in rev-vdW-DF2, r²SCAN+rVV10, optB88-vdW and RPBE. Any metal from the precursor by itself grows at this compound face's rates, though it would soon cover the face, so such growth may be false. The precursor's carbon has no sink in the model's main runs, so any that stays shuts the face, and limits the growth by assumption. A lack of deposition by the precursor alone, or a window's upper end, is therefore no sign that it's stable. In the other limit, if its carbon can also become graphite with no barrier, which may be too easy, the precursor alone first goes on depositing at 375 °C in rev-vdW-DF2. Only bare C atoms and chains become graphite, so any other fragments can jam the face, and delay that by over 100 K. "}, {"member": "SiH3CH3", "note": "None up to 923 K in rev-vdW-DF2, r²SCAN+rVV10, optB88-vdW and RPBE. Any metal from the precursor by itself grows at this compound face's rates, though it would soon cover the face, so such growth may be false. The precursor's carbon has no sink in the model's main runs, so any that stays shuts the face, and limits the growth by assumption. A lack of deposition by the precursor alone, or a window's upper end, is therefore no sign that it's stable. In the other limit, if its carbon can also become graphite with no barrier, which may be too easy, the precursor alone first goes on depositing at 375 °C in rev-vdW-DF2. Only bare C atoms and chains become graphite, so any other fragments can jam the face, and delay that by over 100 K."}, {"member": "SiH3Cl", "note": "None up to 923 K in rev-vdW-DF2, r²SCAN+rVV10, optB88-vdW and RPBE. Any metal from the precursor by itself grows at this compound face's rates, though it would soon cover the face, so such growth may be false. The precursor's carbon has no sink in the model's main runs, so any that stays shuts the face, and limits the growth by assumption. A lack of deposition by the precursor alone, or a window's upper end, is therefore no sign that it's stable. In the other limit, if its carbon can also become graphite with no barrier, which may be too easy, the precursor alone first goes on depositing at 375 °C in rev-vdW-DF2. Only bare C atoms and chains become graphite, so any other fragments can jam the face, and delay that by over 100 K. Near or below the simulated amounts of SiCl*, DFT's layers rebuild the face or react, so their saturation is unsure, and a real face may go on reacting."}, {"member": "SiH3N(CH3)2", "note": "None up to 923 K in rev-vdW-DF2, r²SCAN+rVV10, optB88-vdW and RPBE. Any metal from the precursor by itself grows at this compound face's rates, though it would soon cover the face, so such growth may be false. The precursor's carbon has no sink in the model's main runs, so any that stays shuts the face, and limits the growth by assumption. A lack of deposition by the precursor alone, or a window's upper end, is therefore no sign that it's stable. In the other limit, if its carbon can also become graphite with no barrier, which may be too easy, the precursor alone first goes on depositing at 375 °C in rev-vdW-DF2. Only bare C atoms and chains become graphite, so any other fragments can jam the face, and delay that by over 100 K."}, {"member": "SiH4", "note": "None up to 923 K in rev-vdW-DF2, r²SCAN+rVV10, optB88-vdW and RPBE. Any metal from the precursor by itself grows at this compound face's rates, though it would soon cover the face, so such growth may be false. The precursor's carbon has no sink in the model's main runs, so any that stays shuts the face, and limits the growth by assumption. A lack of deposition by the precursor alone, or a window's upper end, is therefore no sign that it's stable. In the other limit, if its carbon can also become graphite with no barrier, which may be too easy, the precursor alone first goes on depositing at 375 °C in rev-vdW-DF2. Only bare C atoms and chains become graphite, so any other fragments can jam the face, and delay that by over 100 K."}, {"member": "SiH4 and then H2", "note": "None up to 923 K in rev-vdW-DF2, r²SCAN+rVV10, optB88-vdW and RPBE. Any metal from the precursor by itself grows at this compound face's rates, though it would soon cover the face, so such growth may be false. The precursor's carbon has no sink in the model's main runs, so any that stays shuts the face, and limits the growth by assumption. A lack of deposition by the precursor alone, or a window's upper end, is therefore no sign that it's stable. In the other limit, if its carbon can also become graphite with no barrier, which may be too easy, the precursor alone first goes on depositing at 375 °C in rev-vdW-DF2. Only bare C atoms and chains become graphite, so any other fragments can jam the face, and delay that by over 100 K."}, {"member": "SiHCl3 and then H2", "note": "None up to 923 K in r²SCAN+rVV10 and RPBE. With shared crowding, none. The cycles already deposit from 623 K in rev-vdW-DF2 (solid C), 623 K in r²SCAN+rVV10 (solid SiC) and 548 K in optB88-vdW (solid C), and only the favouring of that solid keeps this from counting. How much of it would form wasn't calculated. Any metal from the precursor by itself grows at this compound face's rates, though it would soon cover the face, so such growth may be false. The precursor's carbon has no sink in the model's main runs, so any that stays shuts the face, and limits the growth by assumption. A lack of deposition by the precursor alone, or a window's upper end, is therefore no sign that it's stable. In the other limit, if its carbon can also become graphite with no barrier, which may be too easy, the precursor alone first goes on depositing at 375 °C in rev-vdW-DF2. Only bare C atoms and chains become graphite, so any other fragments can jam the face, and delay that by over 100 K. In rev-vdW-DF2 at 250 to 375 °C a dose converts or removes nearly all of the main solid in the one layer within reach, so with a deeper reach it might go on.", "rev-vdW-DF2": 698.0, "optB88-vdW": 623.0}], "agreement": {"margin": 25.0, "all methods": {"on_each_member's_sign": {"agree": 2, "disagree": 0}, "on_each_pair's_order": {"agree": 0, "disagree": 0, "too_close_to_tell": 1}}, "optB88-vdW against rev-vdW-DF2": {"on_each_member's_sign": {"agree": 2, "disagree": 0}, "on_each_pair's_order": {"agree": 0, "disagree": 0, "too_close_to_tell": 1}, "mean_difference": -75.0, "mean_absolute_difference_as_percent_of_the_mean_size": 10.7, "mean_absolute_difference_in_changes_between_members_as_percent_of_their_mean_size": null}}}, {"quantity": "the width of the film's window of self-limited growth up to 400 °C, in K (25 for each temperature in it)", "methods_and_checks": ["Our own mean-field simulations of thermal ALD on one face of the film, every 25 °C from 50 to 650 °C, with rate constants from plane-wave DFT: rev-vdW-DF2's structures and vibrations, and each functional's single points. Doses are 10 Pa of the precursor for 2 s and 100 Pa of each co-reactant for 10 s. optB88-vdW is close kin to rev-vdW-DF2, and RPBE has no dispersion, which can give a molecule a false barrier to landing. The model has only the film's own surface and buries free carbon only where a quantity says so, so it can miss the decomposition that ends a real window. It assumes that by-products never return, so that an uphill cycle can run, that a dose of Si or B limits itself, and that just one layer of a compound film can react in a cycle, and mixes freely. It also assumes that H and a co-reactant's own species don't crowd the precursor's, though in DFT's layers they do. Many windows rest on that, so a note gives rev-vdW-DF2's value with shared crowding where it differs. Each cycle has its own list of steps, whose choice can change a carbon-bearing precursor's growth hundreds of times, and decide whether there is any. A full layer can jam, since a step's products need their whole size in it, which can give a false lack of growth. Growth can be very sensitive to those sizes: making one residue 7% smaller cut one cycle's a hundredfold, and giving fragments that differ only in H their own sizes, in place of one, moved some onsets by over 200 K, in several functionals alike. Growth counts as the film's where it's near its composition, the precursor doesn't go on depositing with its residues, and no one foreign solid stays favoured, with over one atom a nm² of its foreign elements on the face, through all the doses (in unlimited growth, the precursor's) of the last cycle, or of most of the last ones where they swing. One usually is after some dose, so a real film may be impure. Growth doesn't count as self-limited where a longer dose of the precursor, or of a co-reactant with Al or Zn, was found to raise the deposit steeply, to several layers. All four functionals put every checked deposition from a halide, a carbonyl or RuO4 too far uphill, by about half of its enthalpy's mean size, so a lack of growth, or etching, may be false even where they agree. This model missed our pass mark against published processes (70% of each outcome right, and temperatures within 50 K, better than guessing their median and 75% in order). So did an earlier version, whose cases guided its changes. It ran at its own doses, on flat faces, and is fitted to no case, but wasn't built blind to any. Growth counted, self-limited or not, at any temperature that the paper tried, unless one foreign solid stayed favoured. The figures are rev-vdW-DF2's. Its new cases are too few for a pass. Of 6 processes that grew the metal, it grew it in 3, but all of those are just old cases with one more dose. In 6 that grew an oxide or a nitride, it grew no metal, but nothing else either. For 7 precursors, its temperatures of decomposition were a mean 219 K from the published ones (42% of the absolute temperature; +162 K with its sign), or 120 K (23%; +40 K) if their carbon can become graphite, against 85 K for guessing their median. Many of the published ones are only upper bounds, and one is disputed. On the old cases, which are no test of the changes, it grew the metal in 19 of the 24 that did (RPBE in 4, and rev-vdW-DF2 in 2 if every adsorbate crowds every other), and wrongly in 3 of the 11 that didn't. It was off by 78 K (16%; +58 K) in 18 lowest reported temperatures of growth, against 47 K for guessing, and by 267 K (50%; +255 K) in 8 of decomposition, or 126 K (24%; +37 K) with graphite, against 86 K. Temperatures outside 50 to 650 °C count as those ends, and without graphite 9 of the 15 precursors didn't decompose below 650 °C. Most of the processes that grew the metal burn the ligands of Ru, Rh or Ir, and none confirms the model's growth from a chloride, or of a silicide or an aluminide. The model also missed our pass mark on published processes for Co, Cu, Ni, Pt, W and four nitrides, with no silicide or aluminide among them. They were listed beforehand, but the model was then changed after runs on closely related cycles, and a few weren't calculated. In rev-vdW-DF2 it grew the metal in 13 of 15 that did (7 if every adsorbate crowds every other, and 4 in RPBE), though two of those were only a Cu precursor's own decomposition. The count stayed at 13 until more of nitrogen's steps were added, which made it 14, but that came after these results had been seen, so the gain is no test. It grew the metal in just 2 of 12 more that had been set aside as poorer tests. It grew a conducting nitride in 2 of 10 that did, and only from 450 °C. Of 28 that gave an oxide, another nitride or nothing, it wrongly grew the conductor in 11 (4 with that crowding), and nothing in 14. With O₂ or O₃ as the only co-reactant, all 12 processes of Co, Cu, Ni and W really gave oxides, but it gave the metal in 7. It was off by a mean 122 K (23% of the absolute temperature; +89 K with its sign) in 11 lowest reported temperatures of growth, most of all on the nitrides, against 79 K for guessing their median. In 11 temperatures of decomposition, many only bounds and none on Cu or Ni, it was off by 264 K (51%; +264 K), or 135 K (26%; +84 K) with graphite, against 66 K. Those figures count as 650 °C the 2 that didn't grow below that, and the 7 that didn't decompose (1 with graphite)."], "members": [{"member": "Si2H6", "note": "Any metal from the precursor by itself grows at this compound face's rates, though it would soon cover the face, so such growth may be false. The precursor's carbon has no sink in the model's main runs, so any that stays shuts the face, and limits the growth by assumption. A lack of deposition by the precursor alone, or a window's upper end, is therefore no sign that it's stable. In the other limit, if its carbon can also become graphite with no barrier, which may be too easy, the precursor alone first goes on depositing at 375 °C in rev-vdW-DF2. Only bare C atoms and chains become graphite, so any other fragments can jam the face, and delay that by over 100 K.", "rev-vdW-DF2": 0.0, "r²SCAN+rVV10": 0.0, "optB88-vdW": 0.0, "RPBE": 0.0}, {"member": "Si3H8", "note": "Any metal from the precursor by itself grows at this compound face's rates, though it would soon cover the face, so such growth may be false. The precursor's carbon has no sink in the model's main runs, so any that stays shuts the face, and limits the growth by assumption. A lack of deposition by the precursor alone, or a window's upper end, is therefore no sign that it's stable. In the other limit, if its carbon can also become graphite with no barrier, which may be too easy, the precursor alone first goes on depositing at 375 °C in rev-vdW-DF2. Only bare C atoms and chains become graphite, so any other fragments can jam the face, and delay that by over 100 K.", "rev-vdW-DF2": 0.0, "r²SCAN+rVV10": 0.0, "optB88-vdW": 0.0, "RPBE": 0.0}, {"member": "SiCl4 and then H2", "note": "At 425 °C in rev-vdW-DF2; 400 °C in r²SCAN+rVV10; 350 °C in optB88-vdW the deposit's ratio of Si to Ru is over an eighth off 1, so some or all of it is another silicide or the metal, though it counts as RuSi. Any metal from the precursor by itself grows at this compound face's rates, though it would soon cover the face, so such growth may be false. The precursor's carbon has no sink in the model's main runs, so any that stays shuts the face, and limits the growth by assumption. A lack of deposition by the precursor alone, or a window's upper end, is therefore no sign that it's stable. In the other limit, if its carbon can also become graphite with no barrier, which may be too easy, the precursor alone first goes on depositing at 375 °C in rev-vdW-DF2. Only bare C atoms and chains become graphite, so any other fragments can jam the face, and delay that by over 100 K. ", "rev-vdW-DF2": 0.0, "r²SCAN+rVV10": 25.0, "optB88-vdW": 25.0, "RPBE": 0.0}, {"member": "SiH2Cl2", "note": "Any metal from the precursor by itself grows at this compound face's rates, though it would soon cover the face, so such growth may be false. The precursor's carbon has no sink in the model's main runs, so any that stays shuts the face, and limits the growth by assumption. A lack of deposition by the precursor alone, or a window's upper end, is therefore no sign that it's stable. In the other limit, if its carbon can also become graphite with no barrier, which may be too easy, the precursor alone first goes on depositing at 375 °C in rev-vdW-DF2. Only bare C atoms and chains become graphite, so any other fragments can jam the face, and delay that by over 100 K. ", "rev-vdW-DF2": 0.0, "r²SCAN+rVV10": 0.0, "optB88-vdW": 0.0, "RPBE": 0.0}, {"member": "SiH2I2", "note": "Any metal from the precursor by itself grows at this compound face's rates, though it would soon cover the face, so such growth may be false. The precursor's carbon has no sink in the model's main runs, so any that stays shuts the face, and limits the growth by assumption. A lack of deposition by the precursor alone, or a window's upper end, is therefore no sign that it's stable. In the other limit, if its carbon can also become graphite with no barrier, which may be too easy, the precursor alone first goes on depositing at 375 °C in rev-vdW-DF2. Only bare C atoms and chains become graphite, so any other fragments can jam the face, and delay that by over 100 K. ", "rev-vdW-DF2": 0.0, "r²SCAN+rVV10": 0.0, "optB88-vdW": 0.0, "RPBE": 0.0}, {"member": "SiH3CH3", "note": "Any metal from the precursor by itself grows at this compound face's rates, though it would soon cover the face, so such growth may be false. The precursor's carbon has no sink in the model's main runs, so any that stays shuts the face, and limits the growth by assumption. A lack of deposition by the precursor alone, or a window's upper end, is therefore no sign that it's stable. In the other limit, if its carbon can also become graphite with no barrier, which may be too easy, the precursor alone first goes on depositing at 375 °C in rev-vdW-DF2. Only bare C atoms and chains become graphite, so any other fragments can jam the face, and delay that by over 100 K.", "rev-vdW-DF2": 0.0, "r²SCAN+rVV10": 0.0, "optB88-vdW": 0.0, "RPBE": 0.0}, {"member": "SiH3Cl", "note": "Any metal from the precursor by itself grows at this compound face's rates, though it would soon cover the face, so such growth may be false. The precursor's carbon has no sink in the model's main runs, so any that stays shuts the face, and limits the growth by assumption. A lack of deposition by the precursor alone, or a window's upper end, is therefore no sign that it's stable. In the other limit, if its carbon can also become graphite with no barrier, which may be too easy, the precursor alone first goes on depositing at 375 °C in rev-vdW-DF2. Only bare C atoms and chains become graphite, so any other fragments can jam the face, and delay that by over 100 K. Near or below the simulated amounts of SiCl*, DFT's layers rebuild the face or react, so their saturation is unsure, and a real face may go on reacting.", "rev-vdW-DF2": 0.0, "r²SCAN+rVV10": 0.0, "optB88-vdW": 0.0, "RPBE": 0.0}, {"member": "SiH3N(CH3)2", "note": "Any metal from the precursor by itself grows at this compound face's rates, though it would soon cover the face, so such growth may be false. The precursor's carbon has no sink in the model's main runs, so any that stays shuts the face, and limits the growth by assumption. A lack of deposition by the precursor alone, or a window's upper end, is therefore no sign that it's stable. In the other limit, if its carbon can also become graphite with no barrier, which may be too easy, the precursor alone first goes on depositing at 375 °C in rev-vdW-DF2. Only bare C atoms and chains become graphite, so any other fragments can jam the face, and delay that by over 100 K.", "rev-vdW-DF2": 0.0, "r²SCAN+rVV10": 0.0, "optB88-vdW": 0.0, "RPBE": 0.0}, {"member": "SiH4", "note": "Any metal from the precursor by itself grows at this compound face's rates, though it would soon cover the face, so such growth may be false. The precursor's carbon has no sink in the model's main runs, so any that stays shuts the face, and limits the growth by assumption. A lack of deposition by the precursor alone, or a window's upper end, is therefore no sign that it's stable. In the other limit, if its carbon can also become graphite with no barrier, which may be too easy, the precursor alone first goes on depositing at 375 °C in rev-vdW-DF2. Only bare C atoms and chains become graphite, so any other fragments can jam the face, and delay that by over 100 K.", "rev-vdW-DF2": 0.0, "r²SCAN+rVV10": 0.0, "optB88-vdW": 0.0, "RPBE": 0.0}, {"member": "SiH4 and then H2", "note": "Any metal from the precursor by itself grows at this compound face's rates, though it would soon cover the face, so such growth may be false. The precursor's carbon has no sink in the model's main runs, so any that stays shuts the face, and limits the growth by assumption. A lack of deposition by the precursor alone, or a window's upper end, is therefore no sign that it's stable. In the other limit, if its carbon can also become graphite with no barrier, which may be too easy, the precursor alone first goes on depositing at 375 °C in rev-vdW-DF2. Only bare C atoms and chains become graphite, so any other fragments can jam the face, and delay that by over 100 K.", "rev-vdW-DF2": 0.0, "r²SCAN+rVV10": 0.0, "optB88-vdW": 0.0, "RPBE": 0.0}, {"member": "SiHCl3 and then H2", "note": "Any metal from the precursor by itself grows at this compound face's rates, though it would soon cover the face, so such growth may be false. The precursor's carbon has no sink in the model's main runs, so any that stays shuts the face, and limits the growth by assumption. A lack of deposition by the precursor alone, or a window's upper end, is therefore no sign that it's stable. In the other limit, if its carbon can also become graphite with no barrier, which may be too easy, the precursor alone first goes on depositing at 375 °C in rev-vdW-DF2. Only bare C atoms and chains become graphite, so any other fragments can jam the face, and delay that by over 100 K. In rev-vdW-DF2 at 250 to 375 °C a dose converts or removes nearly all of the main solid in the one layer within reach, so with a deeper reach it might go on.", "rev-vdW-DF2": 0.0, "r²SCAN+rVV10": 0.0, "optB88-vdW": 25.0, "RPBE": 0.0}], "agreement": {"margin": 25.0, "all methods but RPBE": {"on_each_member's_sign": {"agree": 0, "disagree": 0, "too_close_to_tell": 11}, "on_each_pair's_order": {"agree": 0, "disagree": 0, "too_close_to_tell": 55}}, "all methods": {"on_each_member's_sign": {"agree": 0, "disagree": 0, "too_close_to_tell": 11}, "on_each_pair's_order": {"agree": 0, "disagree": 0, "too_close_to_tell": 55}}, "r²SCAN+rVV10 against rev-vdW-DF2": {"on_each_member's_sign": {"agree": 0, "disagree": 0, "too_close_to_tell": 11}, "on_each_pair's_order": {"agree": 0, "disagree": 0, "too_close_to_tell": 55}, "mean_difference": 2.27, "mean_absolute_difference_as_percent_of_the_mean_size": null, "mean_absolute_difference_in_changes_between_members_as_percent_of_their_mean_size": null}, "optB88-vdW against rev-vdW-DF2": {"on_each_member's_sign": {"agree": 0, "disagree": 0, "too_close_to_tell": 11}, "on_each_pair's_order": {"agree": 0, "disagree": 0, "too_close_to_tell": 55}, "mean_difference": 4.55, "mean_absolute_difference_as_percent_of_the_mean_size": null, "mean_absolute_difference_in_changes_between_members_as_percent_of_their_mean_size": null}, "RPBE against rev-vdW-DF2": {"on_each_member's_sign": {"agree": 0, "disagree": 0, "too_close_to_tell": 11}, "on_each_pair's_order": {"agree": 0, "disagree": 0, "too_close_to_tell": 55}, "mean_difference": 0.0, "mean_absolute_difference_as_percent_of_the_mean_size": null, "mean_absolute_difference_in_changes_between_members_as_percent_of_their_mean_size": null}}}]}